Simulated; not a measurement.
{"material": "Pnnm CaCl₂(010) on Pbca ZnSb(010)", "family": "junctions of semiconductors and insulators", "design": {"substrate": "ZnSb", "film": "CaCl2", "fit": 1}, "method": "One abrupt interface between two stoichiometric slabs in vacuum, at 0 K, with the film strained to the substrate. Indices are on the axes of each space group's standard setting. Each crystal was relaxed beforehand in r²SCAN+rVV10 in VASP. The learned potential PET-MAD ranked its faces and endings, and with D3 chose the arrangement, and but for magnetic metals and some other magnets set the film's thinning and inner displacements and each slab's far face, which DFT holds as they are. r²SCAN+rVV10 in our DFT code (PAW, 480 eV, dipole correction) relaxed up to 6 Å on each side of the interface, and the same atoms of each slab alone, for up to three pairs of endings. The values are those of the pair with the highest work of separation less the cost of its two cuts, which is the potential's less what the bare slabs gain in DFT. Band edges are those of the unstrained bulk crystals in HSE06, plus any spin–orbit shift, lined up by the atoms' potentials in each slab's middle, and followed to the interface along any field there. The spin–orbit shifts of ZnSb are from r²SCAN in VASP.", "check_against_measurements": {"summary": "The valence offsets were compared with published measurements on 103 pairs, whatever face was measured, and the conduction offsets on 40, many of them derived from measured gaps. They were 0.91 and 0.93 eV off (root mean square). Half of the valence offsets were within 0.38 eV, but 19 missed by over 1 eV, and the worst by 3.9 eV. Sorted afterwards, those with a face that is said to be made neutral by a partly filled plane, or with a warning of a field, did no better than predicting no change, and those with a gap of over 6 eV were about 1.2 eV off. The work and the dipole are unchecked. About a fifth of the library was added after this comparison: most of its magnets, ordered alloys and semimetals, every crystal of over 24 atoms, and those with Pr, Nd or a noble gas.", "properties": {"valence offset": {"bar": "missed, with a mean error in a change of 0.92 eV, against a bar of 0.35 and 1.76 for predicting no change", "least_change_taken_as_resolved": "0.95 eV"}, "conduction offset": {"bar": "missed, with a mean error in a change of 0.70 eV, against a bar of 0.35 and 1.42 for predicting no change", "least_change_taken_as_resolved": "0.95 eV"}}}, "warnings": ["Nothing tests how far the two crystals would react in time, or whether this interface could be grown. Other faces, endings or oxygen contents can give very different values."], "caution": "Some of these results are doubtful; see the notes after them.", "substrate": {"formula": "ZnSb", "space_group": "Pbca", "lattice_lengths_A": [6.194, 7.691, 8.097], "face": "(010)", "cells_in_the_ending": 1, "outer_planes_before_relaxing": "Zn₂Sb₂, Zn₂Sb₂ at 1.5 Å", "on_the_relaxed_bare_face": "each element's outermost atom lies at a depth of 0.0 Å for Sb and 0.9 Å for Zn", "hse06_gap_eV": 0.57, "r2scan_rvv10_gap_without_spin_orbit_coupling_eV": 0.43, "spin_orbit_coupling_included": true, "bare_ionisation_energy_eV": 4.56, "bare_electron_affinity_eV": 3.99}, "film": {"formula": "CaCl2", "space_group": "Pnnm", "lattice_lengths_A": [6.204, 6.471, 4.142], "face": "(010)", "cells_in_the_ending": 1, "outer_planes_before_relaxing": "Cl, Ca at 1.1 Å, Cl at 2.2 Å", "on_the_relaxed_bare_face": "each element's outermost atom lies at a depth of 0.0 Å for Cl and 1.3 Å for Ca", "note": "The lattice lengths are the unstrained crystal's, and the bare levels the strained film's.", "hse06_gap_eV": 7.05, "r2scan_rvv10_gap_without_spin_orbit_coupling_eV": 6.0, "spin_orbit_coupling_included": false, "bare_ionisation_energy_eV": 9.05, "bare_electron_affinity_eV": 2.0}, "fit": "2 cells of CaCl₂(010) on 1 of ZnSb(010), with [100] along [100], in 50.2 Å² and 84 atoms; the film is strained by −0.1% and −2.3% in the plane and +1.4% along its normal", "values": {"valence_offset_eV": -3.88, "conduction_offset_eV": 2.59, "work_of_separation_J_per_m2": 0.26, "shortest_distance_across_A": 2.47, "interface_dipole_eV": 0.61, "alignment": "straddling (type I), with the lower conduction edge in ZnSb and the higher valence edge in ZnSb"}, "standard_errors": {}, "definitions": {"valence_offset_eV": "The film's valence edge less the substrate's.", "conduction_offset_eV": "The film's conduction edge less the substrate's.", "work_of_separation_J_per_m2": "The energy to part the interface into two relaxed slabs, with the film still strained.", "shortest_distance_across_A": "The shortest distance between an atom of the substrate and one of the film.", "interface_dipole_eV": "How far joining raises the film's levels against the substrate's, from where a common vacuum level puts them."}, "search": ["the learned potential PET-MAD, with D3's dispersion, relaxed 32 placings, and has a work of separation of 0.27 J/m² for this one", "ZnSb ends, before relaxing and in one cell of its face, in Zn₂Sb₂, Zn₂Sb₂ at 1.5 Å", "CaCl₂ ends, before relaxing and in one cell of its face, in Cl, Ca at 1.1 Å, Cl at 2.2 Å"], "other_endings": [], "bonding": "shortest distance across 2.47 Å (Cl–Zn, the film's atom first); contacts within 1.17 times their covalent radii and 0.7 Å of both atoms' shortest: Cl–Zn 2.0 per nm² at 2.47 Å, Ca–Sb 2.0 per nm² at 3.32 Å", "structure": {"cell_A": [[6.194, 0.0, 0.0], [0.0, 8.097, 0.0], [0.0, 0.0, 56.0]], "symbols": "Zn Zn Sb Sb Sb Sb Zn Zn Zn Zn Sb Sb Sb Sb Zn Zn Zn Zn Sb Sb Sb Sb Zn Zn Zn Zn Sb Sb Sb Sb Zn Zn Zn Zn Sb Sb Sb Sb Zn Zn Zn Zn Sb Sb Sb Sb Zn Zn Cl Ca Cl Cl Ca Cl Cl Ca Cl Cl Ca Cl Cl Ca Cl Cl Ca Cl Cl Ca Cl Cl Ca Cl Cl Ca Cl Cl Ca Cl Cl Ca Cl Cl Ca Cl", "substrate_atoms": 48, "positions_from_the_learned_potential_A": [[2.54, 7.17, 8.09], [5.64, 4.98, 8.09], [0.86, 0.86, 7.13], [3.95, 3.2, 7.13], [5.23, 7.44, 8.71], [2.13, 4.7, 8.71], [3.18, 1.38, 8.88], [0.09, 2.67, 8.89], [0.2, 7.08, 11.08], [3.3, 5.07, 11.07], [2.18, 0.89, 11.29], [5.28, 3.17, 11.29], [3.98, 7.21, 12.54], [0.88, 4.93, 12.54], [5.95, 1.02, 12.7], [2.86, 3.02, 12.7], [2.86, 7.07, 14.93], [5.95, 5.07, 14.93], [0.88, 0.89, 15.1], [3.98, 3.16, 15.1], [5.31, 7.21, 16.38], [2.22, 4.93, 16.38], [3.34, 1.02, 16.55], [0.24, 3.02, 16.55], [0.24, 7.07, 18.78], [3.34, 5.07, 18.78], [2.22, 0.89, 18.95], [5.31, 3.16, 18.95], [3.98, 7.21, 20.23], [0.88, 4.93, 20.23], [5.95, 1.02, 20.4], [2.86, 3.02, 20.4], [2.86, 7.07, 22.63], [5.95, 5.07, 22.63], [0.88, 0.89, 22.79], [3.98, 3.16, 22.79], [5.3, 7.21, 24.04], [2.17, 4.93, 24.07], [3.32, 1.02, 24.23], [0.19, 3.03, 24.25], [0.24, 6.72, 26.42], [3.02, 5.23, 26.58], [2.21, 0.69, 26.59], [5.16, 3.38, 26.6], [4.1, 7.21, 28.01], [0.73, 4.84, 28.25], [5.74, 0.93, 27.09], [2.6, 2.95, 27.81], [0.24, 4.0, 48.87], [1.3, 6.02, 47.56], [2.94, 4.0, 46.62], [5.97, 6.03, 45.32], [4.43, 4.0, 44.34], [2.98, 6.03, 43.25], [6.07, 4.0, 42.16], [1.33, 6.03, 41.07], [2.79, 4.0, 39.98], [5.89, 6.03, 38.87], [4.43, 4.0, 37.79], [2.98, 6.03, 36.69], [6.07, 4.0, 35.6], [1.41, 6.04, 34.48], [2.95, 3.9, 33.69], [5.88, 6.24, 32.36], [4.53, 4.09, 31.52], [2.69, 5.86, 30.9], [0.24, 8.04, 48.87], [1.3, 1.97, 47.56], [2.94, 8.04, 46.62], [5.97, 1.98, 45.32], [4.43, 8.05, 44.34], [2.98, 1.98, 43.25], [6.07, 8.05, 42.16], [1.33, 1.98, 41.07], [2.79, 8.05, 39.98], [5.89, 1.98, 38.87], [4.43, 8.05, 37.79], [2.98, 1.98, 36.69], [6.07, 8.05, 35.6], [1.28, 1.97, 34.55], [2.9, 0.05, 33.58], [6.02, 1.89, 32.12], [4.17, 8.04, 31.2], [3.12, 2.26, 30.11]], "relaxed_positions_A": [[2.54, 7.17, 8.09], [5.64, 4.98, 8.09], [0.86, 0.86, 7.13], [3.95, 3.2, 7.13], [5.23, 7.44, 8.71], [2.13, 4.7, 8.71], [3.18, 1.38, 8.88], [0.09, 2.67, 8.89], [0.2, 7.08, 11.08], [3.3, 5.07, 11.07], [2.18, 0.89, 11.29], [5.28, 3.17, 11.29], [3.98, 7.21, 12.54], [0.88, 4.93, 12.54], [5.95, 1.02, 12.7], [2.86, 3.02, 12.7], [2.86, 7.07, 14.93], [5.95, 5.07, 14.93], [0.88, 0.89, 15.1], [3.98, 3.16, 15.1], [5.31, 7.21, 16.38], [2.22, 4.93, 16.38], [3.34, 1.02, 16.55], [0.24, 3.02, 16.55], [0.24, 7.07, 18.78], [3.34, 5.07, 18.78], [2.22, 0.89, 18.95], [5.31, 3.16, 18.95], [3.98, 7.21, 20.23], [0.88, 4.93, 20.23], [5.95, 1.02, 20.4], [2.86, 3.02, 20.4], [2.86, 7.07, 22.63], [5.95, 5.07, 22.63], [0.88, 0.89, 22.79], [3.98, 3.16, 22.79], [5.32, 7.2, 24.05], [2.19, 4.93, 24.07], [3.33, 1.01, 24.22], [0.2, 3.05, 24.24], [0.25, 6.72, 26.45], [3.02, 5.24, 26.58], [2.22, 0.7, 26.59], [5.18, 3.38, 26.6], [4.09, 7.22, 28.02], [0.74, 4.82, 28.25], [5.75, 0.94, 27.13], [2.64, 2.97, 27.8], [0.24, 4.0, 48.9], [1.3, 6.03, 47.58], [2.94, 4.0, 46.64], [5.97, 6.03, 45.35], [4.43, 4.01, 44.36], [2.98, 6.03, 43.28], [6.08, 4.01, 42.18], [1.33, 6.03, 41.09], [2.79, 4.01, 40.01], [5.89, 6.03, 38.9], [4.43, 4.01, 37.81], [2.98, 6.03, 36.72], [6.08, 4.01, 35.63], [1.4, 6.04, 34.5], [2.93, 3.91, 33.7], [5.88, 6.23, 32.38], [4.53, 4.09, 31.53], [2.71, 5.87, 30.9], [0.24, 8.05, 48.9], [1.3, 1.98, 47.58], [2.94, 8.05, 46.64], [5.97, 1.98, 45.35], [4.43, 8.06, 44.36], [2.98, 1.98, 43.28], [6.08, 8.06, 42.18], [1.33, 1.99, 41.09], [2.79, 8.06, 40.01], [5.89, 1.98, 38.9], [4.43, 8.06, 37.81], [2.98, 1.98, 36.72], [6.08, 8.06, 35.63], [1.28, 1.97, 34.56], [2.89, 0.06, 33.59], [6.01, 1.9, 32.17], [4.19, 8.06, 31.23], [3.13, 2.26, 30.12]], "largest_force_eV_per_A": 0.022}, "notes_on_the_results": {"warnings": ["The comparison with measurements had no search of the whole zone, and took every spin–orbit shift from r²SCAN, so it doesn't test how the edges of ZnSb are found here."]}, "run_times": ["structure search with the learned potential PET-MAD and D3 (84 atoms): 166 s on 16 vCPUs (AMD EPYC).", "r²SCAN+rVV10 potentials and edges of a bulk crystal in our DFT code, 2 runs (6 to 16 atoms): 4 to 7 s each on 16 vCPUs (AMD EPYC).", "HSE06 band edges of a bulk crystal in our DFT code, 2 runs (6 to 16 atoms): 8 to 23 s each on 16 vCPUs (AMD EPYC).", "r²SCAN+rVV10 relaxation of a slab in our DFT code, 3 runs (36 to 84 atoms): 26 to 269 s each on 16 vCPUs (Intel Xeon).", "r²SCAN+rVV10 single point of a slab in our DFT code, 3 runs (36 to 84 atoms): 36 to 199 s each on 16 vCPUs (Intel Xeon).", "HSE06 band edges of ZnSb, at listed points and over the zone, in our DFT code (16 atoms): 21 s on 16 vCPUs (AMD EPYC).", "HSE06 band edges of CaCl₂, at listed points and over the zone, in our DFT code (6 atoms): 10 s on 16 vCPUs (Intel Xeon)."]}